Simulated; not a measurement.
{"formula": "Sc3CoIr2Sn3", "space_group": "P-62m", "property": "orbital make-up of the electronic states", "method": {"name": "r²SCAN, with Löwdin's projections of the states", "program": "our DFT code", "known_error": "In our tests on 61 crystals, our DFT code and VASP agreed within 0.05 eV on a centre and 1 point on a share nine times in ten, but another choice of orbitals often changes a share by 10 to 60% of itself, and typically moves a centre by 0.1 eV, or by 0.3 for an early metal's d and 0.7 for a metal's p."}, "notes": ["Our DFT code projects the states on free atoms' orbitals, made orthogonal by Löwdin's method, and our own script averages over energy, so counts and shares are approximate.", "A shell's centre is the mean energy of the middle 80% of its filled states, over all its element's atoms, and its marks are the means around their 10% and 90% points. Its count includes its share of the bonds, so a formally empty shell has one too.", "Energies are from the Fermi level, and states are counted down to −12 eV, or −17 for Sc 3d, Sn 5s and Sn 5p. A shell may have gaps between its marks, so its centre is a mean and needn't be a level. Weight in a distant band can pull a mark far out, and the centre too.", "Densities of states are of both spins, and are converged to about 5%, except beside narrow peaks and in dips. Those at the Fermi level are averaged over about 0.1 eV, so beside a steep edge they take in its tail.", "The rest of the states lies in shells that aren't named, such as most elements' outer s, or in no orbital, as between the atoms. Most metals' empty p shells aren't projected on, so their neighbours' counts and shares take in part of that weight.", "The d shell of Sc is wide enough to take in part of the neighbours' states, so its weight in the filled states and at the Fermi level can be too high.", "These states are calculated without spin–orbit coupling, which would split Ir 5d and Sn 5p.", "The remaining notes are on the crystal's structure and ground state.", "r²SCAN can give a metal moments that are too large, or that the real one lacks, and can choose the wrong order."], "caution": "The crystal's structure or ground state is in some doubt; see the notes after the results.", "values": {"filled_shells": {"Sc 3d": {"electrons_per_atom": 1.9, "centre_eV": -2.22, "lower_mark_eV": -5.5, "upper_mark_eV": -0.3}, "Co 3d": {"electrons_per_atom": 8.0, "centre_eV": -1.79, "lower_mark_eV": -3.4, "upper_mark_eV": -0.7}, "Ir 5d": {"electrons_per_atom": 8.1, "centre_eV": -2.56, "lower_mark_eV": -4.0, "upper_mark_eV": -1.3}, "Sn 5s": {"electrons_per_atom": 1.4, "centre_eV": -8.04, "lower_mark_eV": -9.9, "upper_mark_eV": -3.6}, "Sn 5p": {"electrons_per_atom": 3.0, "centre_eV": -3.33, "lower_mark_eV": -6.3, "upper_mark_eV": -0.7}}, "states_at_the_fermi_level_per_eV_per_atom": 0.33, "mean_states_per_eV_per_atom_in_ranges_from_the_fermi_level": {"−1.5 to 0 eV": 0.75, "−0.3 to 0 eV": 0.6, "0 to 0.3 eV": 0.21, "0 to 1.5 eV": 0.38}, "shares_at_the_fermi_level_percent": {"Sc 3d": 39, "Sn 5p": 21, "Ir 5d": 14, "Co 3d": 13, "Sn 5s": 1, "the rest": 12}, "states_at_the_fermi_level_per_eV_per_atom_of_its_element": {"Sc 3d": 0.39, "Co 3d": 0.39, "Ir 5d": 0.21, "Sn 5s": 0.009, "Sn 5p": 0.21}}, "structure": {"cell": {"a": 7.546, "c": 3.295}, "sites": [["Sc", "3f", 0.3948, 0, 0], ["Co", "1a", 0, 0, 0], ["Ir", "2d", "1/3", "2/3", 0.5], ["Sn", "3g", 0.7307, 0, 0.5]], "relaxed_in": "r²SCAN", "starting_structure": "a guess, made by putting other elements into another crystal's structure, and relaxing or resizing it with learned potentials"}, "ground_state": {"method": "r²SCAN", "program": "our DFT code", "energy_above_hull_meV_per_atom": 0, "magnetic_order": "antiferromagnetic", "kind_of_order_is_decided_in_this_method": false}, "notes_on_the_results": {"notes": ["Within 1.5 eV of the Fermi level the density of states, per eV and atom and averaged over about 0.1 eV, is highest (1.13) at the lower end of that range. Within 1.5 eV of the Fermi level it is lowest (0.12) at +0.30 eV.", "The remaining notes are on the crystal's structure and ground state.", "The magnetic order is undecided, since the lowest states are too close to rank with confidence."]}, "run_times": {"this_property": ["Our DFT code, r²SCAN single point with density of states (18 atoms, 165 k-points, 900-point k-mesh for the density of states, spin-polarised): 2.3 min on 16 vCPUs (AMD EPYC)."]}}